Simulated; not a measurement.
{"material": "Fd-3m La₂Hf₂O₇(110) on Cmcm CaPtO₃(110)", "family": "junctions of semiconductors and insulators", "design": {"substrate": "CaPtO3", "film": "La2Hf2O7", "fit": 1}, "method": "One abrupt interface between two stoichiometric slabs in vacuum, at 0 K, with the film strained to the substrate. Indices are on the axes of each space group's standard setting. Each crystal was relaxed beforehand in r²SCAN+rVV10 in VASP. The learned potential PET-MAD ranked its faces and endings, and with D3 chose the arrangement, and but for magnetic metals and some other magnets set the film's thinning and inner displacements and each slab's far face, which DFT holds as they are. r²SCAN+rVV10 in our DFT code (PAW, 480 eV, dipole correction) relaxed up to 6 Å on each side of the interface, and the same atoms of each slab alone, for up to three pairs of endings. The values are those of the pair with the highest work of separation less the cost of its two cuts, which is the potential's less what the bare slabs gain in DFT. Band edges are those of the unstrained bulk crystals in HSE06, plus any spin–orbit shift from r²SCAN in VASP, lined up by the atoms' potentials in each slab's middle, and followed to the interface along any field there.", "check_against_measurements": {"summary": "The valence offsets were compared with published measurements on 103 pairs, whatever face was measured, and the conduction offsets on 40, many of them derived from measured gaps. They were 0.91 and 0.93 eV off (root mean square). Half of the valence offsets were within 0.38 eV, but 19 missed by over 1 eV, and the worst by 3.9 eV. Sorted afterwards, those with a face that is said to be made neutral by a partly filled plane, or with a warning of a field, did no better than predicting no change, and those with a gap of over 6 eV were about 1.2 eV off. The work and the dipole are unchecked. About a fifth of the library was added after this comparison: most of its magnets, ordered alloys and semimetals, every crystal of over 24 atoms, and those with Pr, Nd or a noble gas.", "properties": {"valence offset": {"bar": "missed, with a mean error in a change of 0.92 eV, against a bar of 0.35 and 1.76 for predicting no change", "least_change_taken_as_resolved": "0.95 eV"}, "conduction offset": {"bar": "missed, with a mean error in a change of 0.70 eV, against a bar of 0.35 and 1.42 for predicting no change", "least_change_taken_as_resolved": "0.95 eV"}}}, "known_limit": "Our DFT code often warns that a k-mesh, which is shifted off Γ, lacks the crystal's symmetry. For 107 bulk crystals with that warning, the HSE06 gaps were within 0.1 eV of VASP's. Its effect on the slabs is untested.", "warnings": ["Nothing tests how far the two crystals would react in time, or whether this interface could be grown. Other faces, endings or oxygen contents can give very different values."], "caution": "Some of these results are doubtful; see the notes after them.", "substrate": {"formula": "CaPtO3", "space_group": "Cmcm", "lattice_lengths_A": [3.142, 9.849, 7.357], "face": "(110)", "cells_in_the_ending": 1, "outer_planes_before_relaxing": "O₂, Ca at 0.4 Å, Pt₂O at 1.0 Å, O at 1.4 Å", "on_the_relaxed_bare_face": "each element's outermost atom lies at a depth of 0.0 Å for O, 0.4 Å for Ca and 1.1 Å for Pt", "hse06_gap_eV": 3.11, "r2scan_rvv10_gap_without_spin_orbit_coupling_eV": 1.64, "spin_orbit_coupling_included": true, "bare_ionisation_energy_eV": 6.28, "bare_electron_affinity_eV": 3.17}, "film": {"formula": "La2Hf2O7", "space_group": "Fd-3m", "lattice_lengths_A": [10.736, 10.736, 10.736], "face": "(110)", "cells_in_the_ending": 1, "outer_planes_before_relaxing": "O₂, LaHf at 0.3 Å, O₂ at 0.7 Å, La₂Hf₂O₆ at 2.2 Å (the cut goes through a plane of O₄, and leaves it partly filled, with O₂)", "on_the_relaxed_bare_face": "each element's outermost atom lies at a depth of 0.0 Å for O, 0.2 Å for La and 0.4 Å for Hf", "note": "The lattice lengths are the unstrained crystal's, and the bare levels the strained film's.", "hse06_gap_eV": 5.9, "r2scan_rvv10_gap_without_spin_orbit_coupling_eV": 4.76, "spin_orbit_coupling_included": true, "bare_ionisation_energy_eV": 6.52, "bare_electron_affinity_eV": 0.62}, "fit": "1 cell of La₂Hf₂O₇(110) on 2 of CaPtO₃(110), with [1-10] along [001], in 76.1 Å² and 270 atoms; the film is strained by −3.1% and −3.7% in the plane and +2.8% along its normal", "values": {"valence_offset_eV": -0.73, "conduction_offset_eV": 2.07, "work_of_separation_J_per_m2": 1.61, "shortest_distance_across_A": 2.05, "interface_dipole_eV": -0.48, "alignment": "straddling (type I), with the lower conduction edge in CaPtO₃ and the higher valence edge in CaPtO₃"}, "standard_errors": {}, "definitions": {"valence_offset_eV": "The film's valence edge less the substrate's.", "conduction_offset_eV": "The film's conduction edge less the substrate's.", "work_of_separation_J_per_m2": "The energy to part the interface into two relaxed slabs, with the film still strained.", "shortest_distance_across_A": "The shortest distance between an atom of the substrate and one of the film.", "interface_dipole_eV": "How far joining raises the film's levels against the substrate's, from where a common vacuum level puts them."}, "search": ["the learned potential PET-MAD, with D3's dispersion, relaxed 32 placings of 2 pairs of endings, and has a work of separation of 1.80 J/m² for this one", "CaPtO₃ ends, before relaxing and in one cell of its face, in O₂, Ca at 0.4 Å, Pt₂O at 1.0 Å, O at 1.4 Å", "La₂Hf₂O₇ ends, before relaxing and in one cell of its face, in O₂, LaHf at 0.3 Å, O₂ at 0.7 Å, La₂Hf₂O₆ at 2.2 Å (the cut goes through a plane of O₄, and leaves it partly filled, with O₂)"], "other_endings": ["in the same DFT with CaPtO₃ ending in O, O at 0.8 Å, Ca at 1.1 Å, Pt₂O at 1.8 Å (the cut goes through a plane of O₂, and leaves it partly filled, with O), which ranks 0.05 J/m² behind: valence offset −0.96 eV, conduction offset +1.84 eV, dipole −0.88 eV and work of separation 1.72 J/m², with a bare ionisation energy of 6.45 eV for CaPtO₃ and O–Pt nearest across (its joined cell's furthest atom, of O, moved 1.73 Å; less sure, for states deep in a bare slab's gap, a rearranged joined cell, a rearranged bare slab and the start of a reaction or of mixing)"], "bonding": "shortest distance across 2.05 Å (O–Pt, the film's atom first); contacts within 1.17 times their covalent radii and 0.7 Å of both atoms' shortest: O–Pt 2.6 per nm² at 2.05–2.09 Å, La–O 5.3 per nm² at 2.30–2.61 Å, O–Ca 3.9 per nm² at 2.36–2.41 Å, Hf–O 1.3 per nm² at 2.41 Å", "structure": {"cell_A": [[0.0, 7.357, 0.0], [-10.338, 0.0, 0.0], [0.0, 0.0, 57.6]], "symbols": "O O Ca O Pt Pt O Ca O O O O Ca O Pt Pt O Ca O O O O Ca O Pt Pt O Ca O O O O Ca O Pt Pt O Ca O O O O Ca O Pt Pt O Ca O O O O Ca O Pt Pt O Ca O O O O Ca O Pt Pt O Ca O O O O Ca O Pt Pt O Ca O O O O Ca O Pt Pt O Ca O O O O Ca O Pt Pt O Ca O O O O Ca O Pt Pt O Ca O O O O Ca O Pt Pt O Ca O O O O Ca O Pt Pt O Ca O O O O Ca O Pt Pt O Ca O O O O Ca O Pt Pt O Ca O O O O Ca O Pt Pt O Ca O O O O La Hf O O La La Hf Hf O O O O O O O O O O La La Hf Hf O O O O La La Hf Hf O O O O O O O O O O La La Hf Hf O O O O La La Hf Hf O O O O O O O O O O La La Hf Hf O O O O La La Hf Hf O O O O O O O O O O La La Hf Hf O O O O La La Hf Hf O O O O O O O O La Hf O O", "substrate_atoms": 160, "positions_from_the_learned_potential_A": [[-1.87, 7.21, 6.67], [-1.87, 3.85, 6.67], [-0.74, 1.85, 7.09], [-3.98, 5.52, 7.39], [-3.35, 3.72, 7.85], [-3.35, 7.33, 7.85], [-2.69, 1.85, 8.15], [-0.92, 5.53, 8.12], [-0.05, 0.32, 8.89], [-0.05, 3.36, 8.89], [-2.92, 7.06, 9.77], [-2.92, 3.98, 9.77], [-1.7, 1.84, 10.13], [-0.19, 5.52, 10.44], [-4.61, 3.68, 10.81], [-4.61, 7.36, 10.81], [-3.84, 1.84, 11.08], [-2.2, 5.52, 11.5], [-1.13, 0.35, 11.92], [-1.13, 3.33, 11.92], [-3.88, 7.01, 12.69], [-3.88, 4.03, 12.69], [-2.73, 1.84, 13.06], [-1.17, 5.52, 13.56], [-0.39, 3.68, 13.8], [-0.39, 0.0, 13.8], [-4.78, 1.84, 14.05], [-3.23, 5.52, 14.55], [-2.08, 0.35, 14.92], [-2.08, 3.33, 14.92], [-4.83, 7.01, 15.69], [-4.83, 4.03, 15.69], [-3.68, 1.84, 16.05], [-2.13, 5.52, 16.55], [-1.35, 3.68, 16.8], [-1.35, 0.0, 16.8], [-0.57, 1.84, 17.05], [-4.18, 5.52, 17.54], [-3.04, 0.35, 17.91], [-3.04, 3.33, 17.91], [-0.62, 7.01, 18.68], [-0.62, 4.03, 18.68], [-4.64, 1.84, 19.05], [-3.08, 5.52, 19.54], [-2.3, 3.68, 19.79], [-2.3, 0.0, 19.79], [-1.52, 1.84, 20.04], [-5.14, 5.52, 20.54], [-3.99, 0.35, 20.9], [-3.99, 3.33, 20.9], [-1.57, 7.01, 21.67], [-1.57, 4.03, 21.67], [-0.42, 1.84, 22.04], [-4.04, 5.52, 22.54], [-3.26, 3.68, 22.78], [-3.26, 0.0, 22.78], [-2.48, 1.84, 23.03], [-0.92, 5.52, 23.53], [-4.95, 0.35, 23.9], [-4.95, 3.33, 23.9], [-2.53, 7.01, 24.67], [-2.54, 4.01, 24.67], [-1.42, 1.85, 25.08], [-4.99, 5.5, 25.5], [-4.24, 3.66, 25.78], [-4.22, 7.33, 25.76], [-3.48, 1.82, 26.04], [-1.9, 5.51, 26.52], [-0.75, 0.34, 26.9], [-0.71, 3.36, 26.87], [-3.55, 6.97, 27.66], [-3.62, 3.95, 27.67], [-2.64, 1.73, 28.17], [-0.82, 5.57, 28.58], [-5.41, 3.65, 28.85], [-5.3, 0.04, 28.78], [-4.67, 1.84, 29.29], [-2.98, 5.33, 29.44], [-1.65, 0.19, 29.92], [-1.78, 3.3, 29.5], [-7.04, 7.21, 6.67], [-7.04, 3.85, 6.67], [-5.91, 1.85, 7.09], [-9.15, 5.52, 7.39], [-8.52, 3.72, 7.85], [-8.52, 7.33, 7.85], [-7.86, 1.85, 8.15], [-6.09, 5.53, 8.12], [-5.22, 0.32, 8.89], [-5.22, 3.36, 8.89], [-8.09, 7.06, 9.77], [-8.09, 3.98, 9.77], [-6.87, 1.84, 10.13], [-5.36, 5.52, 10.44], [-9.78, 3.68, 10.81], [-9.78, 7.36, 10.81], [-9.01, 1.84, 11.08], [-7.37, 5.52, 11.5], [-6.3, 0.35, 11.92], [-6.3, 3.33, 11.92], [-9.04, 7.01, 12.69], [-9.04, 4.03, 12.69], [-7.9, 1.84, 13.06], [-6.34, 5.52, 13.56], [-5.56, 3.68, 13.8], [-5.56, 0.0, 13.8], [-9.95, 1.84, 14.05], [-8.4, 5.52, 14.55], [-7.25, 0.35, 14.92], [-7.25, 3.33, 14.92], [-10.0, 7.01, 15.69], [-10.0, 4.03, 15.69], [-8.85, 1.84, 16.05], [-7.3, 5.52, 16.55], [-6.52, 3.68, 16.8], [-6.52, 0.0, 16.8], [-5.74, 1.84, 17.05], [-9.35, 5.52, 17.54], [-8.21, 0.35, 17.91], [-8.21, 3.33, 17.91], [-5.78, 7.01, 18.68], [-5.78, 4.03, 18.68], [-9.81, 1.84, 19.05], [-8.25, 5.52, 19.54], [-7.47, 3.68, 19.79], [-7.47, 0.0, 19.79], [-6.69, 1.84, 20.04], [-10.31, 5.52, 20.54], [-9.16, 0.35, 20.9], [-9.16, 3.33, 20.9], [-6.74, 7.01, 21.67], [-6.74, 4.03, 21.67], [-5.59, 1.84, 22.04], [-9.21, 5.52, 22.54], [-8.43, 3.68, 22.78], [-8.43, 0.0, 22.78], [-7.65, 1.84, 23.03], [-6.09, 5.52, 23.53], [-10.12, 0.35, 23.9], [-10.12, 3.33, 23.9], [-7.7, 7.04, 24.67], [-7.69, 4.02, 24.66], [-6.59, 1.85, 25.06], [-10.16, 5.53, 25.53], [-9.37, 3.69, 25.77], [-9.39, 0.02, 25.78], [-8.62, 1.86, 26.11], [-7.06, 5.52, 26.49], [-5.89, 0.29, 26.85], [-5.9, 3.34, 26.87], [-8.64, 7.08, 27.65], [-8.62, 4.07, 27.66], [-7.66, 1.87, 28.27], [-6.03, 5.53, 28.5], [-0.02, 3.75, 28.71], [-0.01, 0.04, 28.76], [-9.7, 1.91, 29.2], [-8.03, 5.56, 29.47], [-6.84, 0.28, 29.94], [-6.79, 3.62, 30.24], [-9.58, 4.33, 50.92], [-9.58, 0.32, 50.93], [-0.76, 2.34, 50.74], [-0.36, 6.01, 50.53], [-1.86, 0.09, 50.31], [-1.86, 4.57, 50.31], [-8.24, 0.53, 48.93], [-8.24, 4.12, 48.92], [-3.1, 0.4, 48.73], [-3.1, 4.26, 48.73], [-9.92, 2.33, 48.85], [-7.08, 6.01, 48.77], [-4.07, 6.01, 48.89], [-2.98, 2.33, 49.28], [-10.04, 6.01, 48.71], [-6.69, 2.33, 48.76], [-1.82, 0.23, 47.24], [-4.41, 0.77, 47.16], [-4.41, 3.89, 47.16], [-1.82, 4.43, 47.23], [-5.78, 6.01, 46.9], [-0.39, 2.33, 46.73], [-0.51, 6.01, 46.79], [-5.74, 2.33, 46.92], [-9.6, 4.48, 46.45], [-7.03, 3.84, 46.45], [-7.03, 0.82, 46.45], [-9.6, 0.18, 46.45], [-3.13, 4.17, 44.88], [-3.13, 0.49, 44.88], [-8.3, 4.17, 44.88], [-8.3, 0.49, 44.88], [-4.47, 6.01, 44.88], [-1.79, 2.33, 44.88], [-9.18, 2.33, 44.88], [-7.43, 6.01, 44.88], [-4.91, 2.33, 44.88], [-1.35, 6.0, 44.88], [-7.02, 3.86, 43.27], [-9.57, 4.48, 43.27], [-9.57, 0.18, 43.27], [-7.03, 0.8, 43.27], [-0.55, 2.33, 42.93], [-5.71, 6.01, 42.93], [-5.71, 2.33, 42.93], [-0.55, 6.01, 42.93], [-4.4, 0.8, 42.58], [-1.86, 0.18, 42.58], [-1.86, 4.48, 42.58], [-4.4, 3.85, 42.58], [-8.3, 0.49, 40.97], [-8.3, 4.17, 40.97], [-3.13, 0.49, 40.97], [-3.13, 4.17, 40.97], [-9.64, 2.33, 40.98], [-6.96, 6.01, 40.97], [-4.01, 6.01, 40.97], [-2.26, 2.33, 40.98], [-10.08, 6.01, 40.98], [-6.52, 2.33, 40.97], [-1.85, 0.18, 39.37], [-4.41, 0.8, 39.37], [-4.4, 3.86, 39.37], [-1.86, 4.48, 39.36], [-5.72, 6.01, 39.02], [-0.54, 2.33, 39.02], [-0.54, 6.01, 39.02], [-5.72, 2.33, 39.02], [-9.57, 4.48, 38.68], [-7.02, 3.86, 38.68], [-7.03, 0.8, 38.68], [-9.57, 0.17, 38.68], [-3.13, 4.18, 37.0], [-3.14, 0.53, 37.08], [-8.29, 4.17, 37.07], [-8.28, 0.46, 37.08], [-4.51, 6.03, 37.04], [-1.7, 2.36, 37.01], [-9.13, 2.3, 37.09], [-7.39, 5.99, 37.09], [-4.93, 2.4, 37.09], [-1.4, 5.98, 37.07], [-7.17, 3.88, 35.35], [-9.79, 4.48, 35.76], [-9.6, 0.1, 35.55], [-7.02, 0.88, 35.57], [-0.18, 2.27, 35.09], [-5.92, 6.1, 35.03], [-5.8, 2.39, 35.08], [-0.5, 5.99, 35.06], [-4.44, 0.83, 34.93], [-1.9, 0.27, 35.02], [-1.87, 4.41, 34.63], [-4.5, 4.0, 34.85], [-7.6, 0.71, 32.08], [-7.95, 4.06, 32.59], [-3.12, 0.47, 33.46], [-3.24, 4.28, 33.27], [-9.42, 2.24, 32.94], [-7.08, 6.11, 33.01], [-4.11, 6.13, 33.12], [-3.01, 2.34, 32.71], [-9.99, 5.51, 33.18], [-6.34, 2.36, 33.13], [-1.35, 0.15, 32.54], [-2.21, 4.84, 31.59], [-0.88, 2.18, 31.28], [-0.56, 5.98, 31.48], [-9.74, 4.3, 30.64], [-9.45, 7.13, 30.6]], "relaxed_positions_A": [[-1.87, 7.21, 6.67], [-1.87, 3.85, 6.67], [-0.74, 1.85, 7.09], [-3.98, 5.52, 7.39], [-3.35, 3.72, 7.85], [-3.35, 7.33, 7.85], [-2.69, 1.85, 8.15], [-0.92, 5.53, 8.12], [-0.05, 0.32, 8.89], [-0.05, 3.36, 8.89], [-2.92, 7.06, 9.77], [-2.92, 3.98, 9.77], [-1.7, 1.84, 10.13], [-0.19, 5.52, 10.44], [-4.61, 3.68, 10.81], [-4.61, 7.36, 10.81], [-3.84, 1.84, 11.08], [-2.2, 5.52, 11.5], [-1.13, 0.35, 11.92], [-1.13, 3.33, 11.92], [-3.88, 7.01, 12.69], [-3.88, 4.03, 12.69], [-2.73, 1.84, 13.06], [-1.17, 5.52, 13.56], [-0.39, 3.68, 13.8], [-0.39, 0.0, 13.8], [-4.78, 1.84, 14.05], [-3.23, 5.52, 14.55], [-2.08, 0.35, 14.92], [-2.08, 3.33, 14.92], [-4.83, 7.01, 15.69], [-4.83, 4.03, 15.69], [-3.68, 1.84, 16.05], [-2.13, 5.52, 16.55], [-1.35, 3.68, 16.8], [-1.35, 0.0, 16.8], [-0.57, 1.84, 17.05], [-4.18, 5.52, 17.54], [-3.04, 0.35, 17.91], [-3.04, 3.33, 17.91], [-0.62, 7.01, 18.68], [-0.62, 4.03, 18.68], [-4.64, 1.84, 19.05], [-3.08, 5.52, 19.54], [-2.3, 3.68, 19.79], [-2.3, 0.0, 19.79], [-1.52, 1.84, 20.04], [-5.14, 5.52, 20.54], [-3.99, 0.35, 20.9], [-3.99, 3.33, 20.9], [-1.57, 7.01, 21.67], [-1.57, 4.03, 21.67], [-0.42, 1.84, 22.04], [-4.04, 5.52, 22.54], [-3.26, 3.68, 22.78], [-3.26, 0.0, 22.78], [-2.48, 1.84, 23.03], [-0.92, 5.52, 23.53], [-4.95, 0.35, 23.9], [-4.95, 3.33, 23.9], [-2.53, 7.0, 24.66], [-2.54, 4.02, 24.66], [-1.4, 1.85, 25.06], [-5.01, 5.5, 25.52], [-4.22, 3.67, 25.76], [-4.21, 7.33, 25.75], [-3.46, 1.82, 26.03], [-1.89, 5.5, 26.51], [-0.73, 0.35, 26.89], [-0.7, 3.34, 26.86], [-3.53, 6.96, 27.64], [-3.56, 3.97, 27.63], [-2.51, 1.71, 28.11], [-0.8, 5.58, 28.52], [-5.33, 3.59, 28.74], [-5.28, 0.01, 28.73], [-4.57, 1.8, 29.13], [-2.94, 5.35, 29.42], [-1.62, 0.2, 29.89], [-1.79, 3.33, 29.48], [-7.04, 7.21, 6.67], [-7.04, 3.85, 6.67], [-5.91, 1.85, 7.09], [-9.15, 5.52, 7.39], [-8.52, 3.72, 7.85], [-8.52, 7.33, 7.85], [-7.86, 1.85, 8.15], [-6.09, 5.53, 8.12], [-5.22, 0.32, 8.89], [-5.22, 3.36, 8.89], [-8.09, 7.06, 9.77], [-8.09, 3.98, 9.77], [-6.87, 1.84, 10.13], [-5.36, 5.52, 10.44], [-9.78, 3.68, 10.81], [-9.78, 7.36, 10.81], [-9.01, 1.84, 11.08], [-7.37, 5.52, 11.5], [-6.3, 0.35, 11.92], [-6.3, 3.33, 11.92], [-9.04, 7.01, 12.69], [-9.04, 4.03, 12.69], [-7.9, 1.84, 13.06], [-6.34, 5.52, 13.56], [-5.56, 3.68, 13.8], [-5.56, 0.0, 13.8], [-9.95, 1.84, 14.05], [-8.4, 5.52, 14.55], [-7.25, 0.35, 14.92], [-7.25, 3.33, 14.92], [-10.0, 7.01, 15.69], [-10.0, 4.03, 15.69], [-8.85, 1.84, 16.05], [-7.3, 5.52, 16.55], [-6.52, 3.68, 16.8], [-6.52, 0.0, 16.8], [-5.74, 1.84, 17.05], [-9.35, 5.52, 17.54], [-8.21, 0.35, 17.91], [-8.21, 3.33, 17.91], [-5.78, 7.01, 18.68], [-5.78, 4.03, 18.68], [-9.81, 1.84, 19.05], [-8.25, 5.52, 19.54], [-7.47, 3.68, 19.79], [-7.47, 0.0, 19.79], [-6.69, 1.84, 20.04], [-10.31, 5.52, 20.54], [-9.16, 0.35, 20.9], [-9.16, 3.33, 20.9], [-6.74, 7.01, 21.67], [-6.74, 4.03, 21.67], [-5.59, 1.84, 22.04], [-9.21, 5.52, 22.54], [-8.43, 3.68, 22.78], [-8.43, 0.0, 22.78], [-7.65, 1.84, 23.03], [-6.09, 5.52, 23.53], [-10.12, 0.35, 23.9], [-10.12, 3.33, 23.9], [-7.7, 7.03, 24.67], [-7.68, 4.03, 24.66], [-6.59, 1.84, 25.04], [-10.16, 5.53, 25.52], [-9.36, 3.69, 25.78], [-9.38, 0.02, 25.78], [-8.6, 1.86, 26.1], [-7.09, 5.52, 26.52], [-5.87, 0.28, 26.85], [-5.87, 3.34, 26.84], [-8.61, 7.06, 27.65], [-8.61, 4.07, 27.66], [-7.71, 1.86, 28.27], [-6.02, 5.48, 28.5], [-0.02, 3.76, 28.72], [0.02, 0.04, 28.75], [-9.72, 1.92, 29.24], [-7.98, 5.47, 29.62], [-6.74, 0.24, 29.94], [-6.76, 3.39, 29.96], [-9.62, 4.35, 51.01], [-9.62, 0.34, 51.02], [-0.8, 2.36, 50.83], [-0.4, 6.03, 50.62], [-1.9, 0.11, 50.39], [-1.9, 4.59, 50.39], [-8.28, 0.56, 49.02], [-8.28, 4.15, 49.01], [-3.14, 0.42, 48.82], [-3.14, 4.28, 48.82], [-9.96, 2.35, 48.94], [-7.12, 6.03, 48.86], [-4.11, 6.03, 48.98], [-3.02, 2.35, 49.37], [-10.08, 6.03, 48.79], [-6.73, 2.35, 48.85], [-1.86, 0.25, 47.32], [-4.45, 0.79, 47.25], [-4.45, 3.91, 47.25], [-1.86, 4.45, 47.32], [-5.82, 6.03, 46.99], [-0.43, 2.35, 46.82], [-0.55, 6.03, 46.88], [-5.78, 2.35, 47.01], [-9.64, 4.5, 46.54], [-7.07, 3.86, 46.54], [-7.07, 0.84, 46.54], [-9.64, 0.2, 46.53], [-3.17, 4.19, 44.97], [-3.17, 0.51, 44.97], [-8.34, 4.19, 44.97], [-8.34, 0.51, 44.96], [-4.51, 6.03, 44.97], [-1.83, 2.35, 44.97], [-9.22, 2.35, 44.96], [-7.47, 6.03, 44.97], [-4.95, 2.35, 44.97], [-1.39, 6.03, 44.97], [-7.06, 3.88, 43.36], [-9.61, 4.5, 43.36], [-9.61, 0.2, 43.36], [-7.07, 0.82, 43.36], [-0.59, 2.35, 43.01], [-5.75, 6.03, 43.01], [-5.75, 2.35, 43.01], [-0.59, 6.03, 43.01], [-4.44, 0.82, 42.67], [-1.89, 0.2, 42.67], [-1.9, 4.5, 42.67], [-4.44, 3.88, 42.67], [-8.34, 0.51, 41.06], [-8.34, 4.19, 41.06], [-3.17, 0.51, 41.06], [-3.17, 4.19, 41.06], [-9.68, 2.35, 41.06], [-7.0, 6.03, 41.06], [-4.05, 6.03, 41.06], [-2.3, 2.35, 41.06], [-10.12, 6.03, 41.06], [-6.56, 2.35, 41.06], [-1.89, 0.2, 39.45], [-4.45, 0.82, 39.46], [-4.44, 3.88, 39.45], [-1.9, 4.5, 39.45], [-5.76, 6.03, 39.11], [-0.58, 2.35, 39.11], [-0.58, 6.03, 39.11], [-5.76, 2.35, 39.11], [-9.61, 4.5, 38.77], [-7.06, 3.88, 38.77], [-7.07, 0.83, 38.77], [-9.61, 0.2, 38.77], [-3.21, 4.19, 37.13], [-3.19, 0.54, 37.2], [-8.33, 4.2, 37.19], [-8.31, 0.49, 37.18], [-4.55, 6.06, 37.1], [-1.75, 2.37, 37.07], [-9.19, 2.34, 37.15], [-7.45, 6.02, 37.16], [-4.94, 2.41, 37.17], [-1.4, 5.94, 37.13], [-7.11, 3.94, 35.52], [-9.64, 4.46, 35.58], [-9.66, 0.07, 35.69], [-7.04, 0.95, 35.67], [-0.3, 2.19, 35.2], [-5.91, 6.19, 35.11], [-5.79, 2.42, 35.16], [-0.58, 5.97, 35.21], [-4.46, 0.86, 34.99], [-1.93, 0.25, 35.03], [-1.87, 4.38, 34.69], [-4.5, 4.05, 34.91], [-7.64, 0.85, 32.09], [-8.27, 4.23, 33.35], [-3.16, 0.5, 33.48], [-3.27, 4.31, 33.33], [-9.52, 2.25, 33.01], [-7.17, 6.23, 33.06], [-4.14, 6.16, 33.17], [-3.1, 2.39, 32.75], [-10.16, 5.71, 33.24], [-6.48, 2.48, 33.24], [-1.48, 0.24, 32.45], [-2.24, 4.86, 31.62], [-0.93, 2.26, 31.31], [-0.61, 6.05, 31.48], [-9.81, 4.35, 30.65], [-9.44, 7.13, 30.59]], "largest_force_eV_per_A": 0.144}, "notes_on_the_results": {"warnings": ["Alone, the slab of CaPtO₃ has states deep in its gap, as a face that isn't fully reconstructed does. Its bare levels, the dipole and the work may therefore be far from a real surface's, and so may the line-up where the crystals hardly bond.", "In the slab of La₂Hf₂O₇, the elements' potentials have shifted from the bulk's by amounts that differ by 0.41 eV, and their mean places its edges.", "La₂Hf₂O₇'s bare levels, and so the dipole, are those of its partly filled plane, and may be far from a real surface's. So may the line-up, where the crystals hardly bond.", "The joined cell has rearranged, moving an atom of La in La₂Hf₂O₇ by 1.4 Å, and another search could end elsewhere."]}, "run_times": ["structure search with the learned potential PET-MAD and D3 (270 atoms): 1,020 s on 16 vCPUs (AMD EPYC).", "r²SCAN+rVV10 potentials and edges of a bulk crystal in our DFT code, 2 runs (10 to 22 atoms): 5 to 9 s each on 16 vCPUs (AMD EPYC).", "HSE06 band edges of a bulk crystal in our DFT code (10 atoms): 6 s on 16 vCPUs (AMD EPYC).", "HSE06 band edges of a bulk crystal in our DFT code (22 atoms): 20 s on 60 vCPUs (AMD EPYC).", "r²SCAN+rVV10 relaxation of a slab in our DFT code, 5 runs (110 to 270 atoms): 94 to 2,638 s each on 16 vCPUs (AMD EPYC, Intel Xeon).", "r²SCAN+rVV10 single point of a slab in our DFT code, 5 runs (110 to 270 atoms): 86 to 1,258 s each on 16 vCPUs (AMD EPYC, Intel Xeon)."]}